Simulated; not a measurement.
{"series": "Adsorption of MoO2Cl2 on metals with adsorbed O", "what_changes": "the metal, with its usual cover of O", "about": "These values are gathered from the members' own records, and the series may have further members that aren't given here. A pair of members is compared in the methods that have both. The methods disagree on it if two put it in opposite orders, each by more than any stated margin, and it's otherwise too close to tell if one is within that margin. Signs are counted likewise. A percentage is null where the mean size is within the margin. Agreement between methods doesn't show that they're right.", "quantities": [{"quantity": "adsorption energy, in eV", "methods_and_checks": ["Plane-wave PAW DFT, with one adsorbate in a periodic slab's cell. A learned potential proposed the poses, r²SCAN+rVV10 relaxed the best, and the other functionals took its lowest structure, which they relaxed again on metals and left as it was elsewhere, so another form may be lower in them. Each value is for the lowest structure found in which the adsorbate stays whole, counted from the clean slab and the free adsorbate, and is negative for binding. A member that reacted in every start, or in effect in its lowest structure, is missing. Reactions weren't searched for and no barrier was calculated, so a member with no remark on a lower product may be only metastable too. Members can also differ in their cell, as each one's coverage shows, and unlike surfaces in their slab's thickness and in how fully they're ended."], "members": [{"member": "Mo(110), with half a layer of O in threefold hollows (2×1)", "note": "0.9 per nm²; Mo bonded to the surface's Mo at 2.63 Å, with 1 Mo–O bond much stretched; its class is unchecked against measurements; its own record has a doubt", "r²SCAN+rVV10": -2.54, "rev-vdW-DF2": -2.13, "vdW-DF2": -1.59}, {"member": "Ru(0001), with a quarter layer of O in hcp hollows (2×2)", "note": "1.0 per nm²; Mo bonded to the surface's O at 2.01 Å; the search also met a lower product of a reaction, at -2.73 eV in r²SCAN+rVV10; its class is unchecked against measurements; its own record has a doubt", "r²SCAN+rVV10": -2.51, "rev-vdW-DF2": -2.01, "vdW-DF2": -1.13}, {"member": "W(110), with half a layer of O in threefold hollows (2×1)", "note": "0.9 per nm²; Mo bonded to the surface's W at 2.65 Å, with 1 Mo–O bond much stretched; the search also met a lower product of a reaction, at -2.81 eV in r²SCAN+rVV10; its class is unchecked against measurements; its own record has a doubt", "r²SCAN+rVV10": -2.41, "rev-vdW-DF2": -1.98, "vdW-DF2": -1.48}, {"member": "Ir(111), with a quarter layer of O in fcc hollows (2×2)", "note": "1.0 per nm²; Mo bonded to the surface's O at 1.81 Å, with 2 Ir–O bonds of the slab opened; its class is unchecked against measurements", "r²SCAN+rVV10": -2.71, "rev-vdW-DF2": -2.28, "vdW-DF2": -1.39}, {"member": "Pt(111), with a quarter layer of O in fcc hollows (2×2)", "note": "0.9 per nm²; Mo bonded to the surface's O at 1.81 Å, with 2 Pt–O bonds of the slab opened; its class is unchecked against measurements; its own record has a doubt", "r²SCAN+rVV10": -2.07, "rev-vdW-DF2": -1.68}], "agreement": {"margin": 0.05, "all methods": {"on_each_member's_sign": {"agree": 5, "disagree": 0}, "on_each_pair's_order": {"agree": 6, "disagree": 3, "too_close_to_tell": 1}}, "rev-vdW-DF2 against r²SCAN+rVV10": {"on_each_member's_sign": {"agree": 5, "disagree": 0}, "on_each_pair's_order": {"agree": 8, "disagree": 0, "too_close_to_tell": 2}, "mean_difference": 0.432, "mean_absolute_difference_as_percent_of_the_mean_size": 17.6, "mean_absolute_difference_in_changes_between_members_as_percent_of_their_mean_size": 17.0}, "vdW-DF2 against r²SCAN+rVV10": {"on_each_member's_sign": {"agree": 4, "disagree": 0}, "on_each_pair's_order": {"agree": 2, "disagree": 3, "too_close_to_tell": 1}, "mean_difference": 1.15, "mean_absolute_difference_as_percent_of_the_mean_size": 45.0, "mean_absolute_difference_in_changes_between_members_as_percent_of_their_mean_size": 184.9}}}]}